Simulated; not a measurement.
{"material": "amorphous As₄₄Ge₁₁Te₄₅", "family": "chalcogenide glasses", "design": {"Ge": 11, "As": 44, "Sb": 0, "Si": 0, "Ga": 0, "chalcogens": {"Te": 100}}, "nominal_atomic_percent": {"As": 44, "Ge": 11, "Te": 45.0}, "method": "One small cell of this glass, which a learned potential quenched from the melt. r²SCAN-D3 in the DFT code relaxed the atoms without spin, in a cell whose volume the potential had set, and HSE06 was run on the result. A gap lies between a cell's highest filled and lowest empty levels at Γ. The gap without tail states leaves about four orbitals per hundred atoms out of each band. The formation energy is from the elements' crystals, with no correction. The quench is many orders of magnitude faster than any real melt's, and the glass has no hydrogen or pores, so a deposited film may be denser or lighter. This composition may crystallise or unmix when it is really melted. In tests r²SCAN-D3 lowered the potential's resting cells by 20 to 75 meV/atom, so the potential's structures are approximate.", "check_against_measurements": "None of these values has been checked against measurements.", "atoms_in_the_cell": {"As": 36, "Ge": 9, "Te": 37}, "shows_crystalline_order": false, "formation_energy_ev_per_atom": 0.085, "r2scan_gap_ev": 0.853, "r2scan_gap_without_tail_states_ev": 1.195, "hse06_gap_ev": 1.199, "hse06_gap_without_tail_states_ev": 1.551, "relaxation": {"converged": true, "steps": 9, "energy_change_ev": -2.195, "largest_force_left_ev_per_angstrom": 0.048}, "structure_from_the_learned_potential": {"cubic_cell_side_angstrom": 13.745, "positions_angstrom": {"As": [[12.679, 7.209, 5.757], [8.156, 1.162, 8.809], [11.178, 13.139, 9.719], [4.405, 0.123, 3.509], [0.099, 8.814, 0.716], [3.439, 8.046, 1.634], [6.319, 12.775, 6.921], [5.169, 7.313, 6.429], [4.574, 4.455, 11.943], [6.061, 5.574, 0.799], [1.67, 11.247, 2.904], [8.312, 6.552, 1.187], [3.844, 11.78, 0.213], [5.891, 1.948, 9.6], [10.899, 5.503, 6.072], [2.953, 9.266, 3.743], [10.174, 5.653, 3.69], [2.425, 4.04, 10.843], [2.447, 5.141, 13.061], [4.725, 11.0, 6.233], [12.164, 10.864, 9.538], [10.506, 10.076, 12.752], [10.546, 3.451, 2.578], [1.703, 6.079, 7.071], [1.147, 9.791, 6.389], [8.434, 8.974, 11.786], [5.013, 10.64, 3.738], [7.616, 6.838, 6.573], [4.172, 0.923, 8.094], [8.68, 12.639, 9.836], [4.12, 2.563, 3.063], [11.688, 7.989, 13.531], [2.46, 11.835, 6.866], [1.861, 1.671, 11.311], [5.157, 9.48, 0.485], [1.508, 12.923, 4.834]], "Ge": [[7.475, 8.848, 1.443], [6.419, 0.471, 4.901], [5.68, 0.575, 11.649], [4.921, 2.361, 13.214], [12.082, 7.314, 3.371], [12.095, 0.004, 11.976], [4.223, 2.983, 6.687], [12.745, 10.775, 7.101], [7.83, 9.075, 7.709]], "Te": [[2.696, 2.067, 0.864], [0.29, 6.38, 1.907], [4.131, 12.273, 11.387], [5.025, 8.226, 11.957], [8.496, 0.078, 3.39], [6.999, 8.944, 4.009], [8.522, 11.34, 6.521], [12.587, 3.504, 6.311], [5.819, 13.143, 1.341], [9.303, 2.471, 10.809], [9.417, 10.554, 1.338], [4.141, 5.356, 8.056], [1.626, 1.304, 8.697], [13.687, 4.813, 8.554], [7.966, 13.197, 12.31], [8.79, 6.422, 12.385], [12.974, 0.364, 2.005], [10.071, 4.638, 9.268], [6.876, 3.082, 1.092], [6.564, 2.996, 5.538], [10.155, 1.911, 4.704], [7.434, 5.419, 8.809], [12.774, 13.016, 5.826], [13.109, 2.385, 11.694], [5.267, 9.168, 8.43], [1.541, 8.333, 8.479], [2.119, 7.549, 11.914], [0.906, 11.142, 10.418], [2.289, 3.016, 4.926], [12.919, 7.128, 11.397], [4.749, 6.187, 2.99], [10.67, 0.273, 0.418], [13.162, 3.138, 2.376], [0.148, 12.07, 12.896], [12.957, 10.19, 2.802], [10.958, 9.19, 6.024], [9.698, 8.742, 9.498]]}}, "structure_relaxed_by_dft": {"cubic_cell_side_angstrom": 13.745, "positions_angstrom": {"As": [[12.775, 7.25, 5.509], [8.19, 0.935, 8.814], [11.119, 13.023, 9.728], [4.574, 0.134, 3.43], [0.125, 9.007, 0.717], [3.278, 7.964, 1.824], [6.124, 12.763, 6.992], [5.062, 7.317, 6.527], [4.485, 4.636, 11.9], [6.021, 5.62, 0.736], [1.668, 11.124, 2.968], [8.186, 6.618, 1.323], [4.208, 11.764, 0.31], [6.021, 1.933, 9.56], [11.165, 5.438, 6.011], [2.821, 9.12, 3.983], [10.185, 5.498, 3.712], [2.336, 4.134, 10.803], [2.323, 5.133, 13.029], [4.63, 10.934, 6.278], [12.254, 10.785, 9.701], [10.592, 10.038, 12.774], [10.645, 3.53, 2.379], [1.326, 6.242, 6.917], [1.064, 9.84, 6.422], [8.595, 8.848, 11.846], [4.737, 10.718, 3.828], [7.52, 6.817, 6.589], [4.289, 1.045, 7.939], [8.645, 12.461, 9.988], [4.276, 2.565, 2.974], [11.728, 8.025, 13.695], [2.4, 11.891, 6.825], [1.798, 1.746, 11.14], [5.092, 9.407, 0.589], [1.434, 12.87, 4.77]], "Ge": [[7.414, 8.974, 1.48], [6.538, 0.429, 4.924], [5.697, 0.653, 11.649], [4.86, 2.499, 13.139], [11.802, 7.423, 3.142], [12.086, 13.737, 11.937], [4.361, 3.031, 6.464], [12.701, 10.785, 7.25], [7.685, 8.88, 8.025]], "Te": [[2.778, 1.892, 0.905], [0.347, 6.626, 1.964], [4.544, 12.052, 11.452], [4.968, 8.315, 12.041], [8.879, 13.502, 3.924], [7.013, 9.386, 4.031], [8.363, 11.224, 6.918], [12.708, 3.341, 6.384], [6.167, 13.091, 1.469], [9.184, 2.458, 10.716], [9.39, 10.65, 1.269], [4.022, 5.246, 7.906], [1.778, 1.565, 8.52], [13.597, 4.883, 8.537], [8.042, 13.46, 12.435], [8.889, 6.342, 12.552], [12.985, 0.393, 2.0], [9.933, 4.464, 8.925], [6.89, 3.151, 0.957], [6.764, 3.004, 5.434], [10.149, 2.154, 4.556], [7.305, 5.377, 8.774], [12.696, 12.935, 5.775], [13.014, 2.363, 11.273], [5.194, 8.681, 8.866], [1.58, 8.333, 8.496], [1.801, 7.506, 11.913], [0.958, 11.659, 10.155], [2.353, 2.879, 4.789], [12.745, 6.949, 11.507], [4.645, 6.057, 2.996], [10.705, 0.311, 0.402], [13.263, 3.22, 2.002], [0.349, 12.286, 12.784], [12.89, 10.43, 2.719], [10.985, 9.071, 6.205], [9.79, 8.538, 9.533]]}}, "run_times": ["a learned potential's quench at 0.5 K/ps in LAMMPS, 4 melts to a run, 4 runs (400 atoms): 6,968 to 7,817 s each on 4 vCPUs (AMD EPYC).", "a learned potential's quench of 6 small cells in LAMMPS (82 atoms): 326 s on 4 vCPUs (AMD EPYC).", "r²SCAN-D3 relaxation, 6 runs (81 to 82 atoms): 210 to 487 s each on 16 vCPUs (AMD EPYC, Intel Xeon).", "r²SCAN-D3 single point, 6 runs (81 to 82 atoms): 12 to 17 s each on 16 vCPUs (AMD EPYC, Intel Xeon).", "HSE06 single point, 6 runs (81 to 82 atoms): 49 to 57 s each on 16 vCPUs (AMD EPYC, Intel Xeon)."]}